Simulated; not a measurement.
{"film": "amorphous In–Ga–Zn oxide (In:Ga:Zn = 5:1:3)", "defect": "one added O", "series": "Added O atoms in amorphous In–Ga–Zn oxide (In:Ga:Zn = 5:1:3), from site to site", "method": "Plane-wave PAW DFT in our DFT code, at the one k-point (¼, ¼, ¼) and at the film's own fixed lattice. r²SCAN found the structures, with the middle of a smooth cutoff at 330 eV in the searches and then at 540 eV. HSE06, DD-PBE0 and HISS are single points at those structures, at 510 eV. DD-PBE0 has 1/ε∞ = 0.255 of exact exchange, by the film's calculated ε∞, and HISS is a double range-separated hybrid. An even number of electrons was relaxed without spin, and then tested for a lower magnetic state in r²SCAN, but in the hybrids only at a peroxide's saddles with a narrow gap. \"HSE06, relaxed\" is no single point, but has each structure converged again in HSE06. At each charge DFT relaxed starting structures about the site. Where a first round of those gave a form of the wanted sort, with an even number of electrons, a learned potential proposed more. The lowest form of that sort was taken, which needn't be the lowest in the cell. Where hops were searched, it then settled, step by step, into any lower minimum that it reaches with its charge kept, either over less than 0.2 eV or, if that minimum is no hop away, by a way no higher than its lowest hop. The film wasn't annealed about it. At −2 the added O is an oxide ion like the rest, and is taken to be the one that is left over when all O are matched to the perfect film's sites by the least movement. At 0 two O are bonded, as a peroxide. The first starts lay within about 3.5 Å of the chosen O, and were followed wherever they relaxed to. The charge −1, which has one hole within 4.2 Å of the added O, was searched from their forms. A single hole counts as trapped if two atoms have at least 0.45 of its spin in r²SCAN, by Hirshfeld's moments. r²SCAN tends to spread a hole, and to distort the film too little about it. It may find none where a hybrid would, and the hybrids' single points may bind one too weakly. That, or a missed form, would make the correlation energy U too low. So a hole was also relaxed in HSE06 directly, with the metals pushed back from one O near the defect, and the spin set there. It began from r²SCAN's lowest minimum, or from the form with no hole, and r²SCAN's starts may include its result. In \"HSE06, relaxed\", levels and comparisons between sites take the lower of the two forms, unless that hole went over 4.2 Å away. Where it's over 0.1 eV the lower, those comparisons leave out the other methods' values that involve this charge, as a film's means always do. They leave out those values in every method where HSE06's hole didn't stay at the defect, and r²SCAN's lies over 0.2 eV above one that spread or went elsewhere. A hop moves the defect by over 1.5 Å, or changes which anions are bonded to each other. It keeps its charge all the way, and in r²SCAN has a barrier back of at least 0.15 eV. Ways on which the charge leaves for a band weren't aimed at, and don't count. An oxide ion often moves by pushing on the next, so any O within 3 Å of it may make that move. But where the spare's own place moves no more than 1.5 Å, it's called a rearrangement, and isn't ranked among the ion's hops. A peroxide's paths were searched without spin, so a lower one on which its two holes part would be missed. A hop's barrier is r²SCAN's highest saddle over the start, with no zero-point energy or correction for images. Where it has several, those within 0.1 eV of that one were tested too, and some lower ones, as where its prefactor is large. So was every saddle at which a peroxide's bond is over 1.6 Å long, or shared with a third O, as the hybrids raise those. Its rate adds the waiting time over any of them that lengthens the wait by a quarter or more in some method. An untested one may still be the slowest. A rate is along that one way, and counts no time in any minimum but the start. A hop's end may fall further. A single hop may be undone, so these aren't the activation energies of diffusion. Climbing-image nudged elastic bands (NEBs) ran towards the likeliest neighbouring minima. A saddle was sought at each hump, and any that converged was relaxed down both sides, until saddles, or NEBs with no hump, joined the two ends, or a few rounds had run. The lowest hops found are given, with each sort of end in turn. Rates are from harmonic transition-state theory with quantum modes and no thermal expansion, times Skodje and Truhlar's tunnelling factor for a parabolic barrier. A prefactor is one saddle's rate divided by exp(−barrier/kT), so it includes the zero-point energy, which the barrier leaves out. Every method's rate has r²SCAN's prefactor, in which any other mode within 15 cm⁻¹ of zero counts as 15. The modes are the whole cell's, at the lower cutoff. Structures and charges are r²SCAN's. A way that was still unjoined after a few rounds of NEBs was dropped, unless those put it under every joined hop, in which case more were run. In, Ga and Zn count as bonded to O, F or N within 2.65, 2.35 and 2.5 Å, and to Cl within 0.35 more. Two anions are bonded within 2.1 Å, or 2.3 with Cl. A metal's count of O leaves out an added O₂. Its bond to O is broken or made if it passes that length by 0.15 Å on both sides.", "film's_making": "The film is modelled by 6 cubic, periodic and stoichiometric cells of 168 atoms, with no surface and no hydrogen of their own. A learned potential cooled each from a melt, at 10 K/ps from 1,900 to 700 K, at no pressure. 2 more of this film's cells were dropped for beginning to crystallise. r²SCAN relaxed the cells to zero pressure, though a cube keeps a shear stress of about 1 GPa, and aged them: it put a vacancy (neutral, and +2) or a proton at each O, or a hydride beside each metal atom, relaxed, undid that and relaxed again, and kept any form that was over 0.04 eV lower with no O–O or metal–metal bond. A wider search can still find lower ones. A sputtered or ALD film isn't made so, and its structure may differ.", "known_errors": "At 14 sites of seven such defects in two compositions, r²SCAN's search was repeated with about twice the starts and paths. Two, of F and Cl in an O's place, found lower starts and hadn't ended. Of the others' 14 lowest barriers, eight stayed within 0.05 eV, and six fell, by 3 to 23%, so a lower hop is often missed. Converged again in cells four times as large, in r²SCAN at the lower cutoff, 13 barriers moved by 0.06 eV (root mean square; 4% of their mean), and one of them by about 20%. Another, which moves 26 atoms, didn't converge there. At the same structures, 94 r²SCAN barriers, none of them O₂'s, differed in VASP by 0.05 eV (root mean square; 4% of their mean), and the oxide ion's by 9%. Against the RPA at the same structures, 131 barriers of F, Cl, N₂ and the oxide ion differed by 8% in r²SCAN, 4% in HSE06, 5% in DD-PBE0 and 14% in HISS (root mean squares, over their mean of 1.3 eV). But 31 of a peroxide were on average 5% under the RPA's in r²SCAN, and 28% over it in HSE06, 33% in DD-PBE0 and 55% in HISS. These defects' prefactors weren't tested, and nor was the harmonic approximation.", "lab_check": "We know of no measured barrier or rate that is surely this defect's, so these values are unchecked.", "cell": {"atoms": "In40 Ga8 Zn24 O96", "side_Å": 12.97, "film's_density_g/cm³": 6.31}, "site": "cell 2, site 151, an O that was chosen at random, apart from its cell's others", "charges": [{"charge": "−2", "start": {"it_is": "an oxide ion", "its_anions": [{"atom": "O", "its_metals_(and_how_many_O_each_has)": "Ga at 1.92 Å (5 O), Zn at 2.15 Å (5 O), In at 2.23 Å (6 O), In at 2.38 Å (5 O)", "Bader_charge_e": -1.33}]}, "other_charges'_lowest_forms,_with_electrons_at_the_conduction_edge": {"0": {"away_Å": 1.5, "over_this_start,_with_that_move_but_no_barrier_eV": {"r²SCAN": 1.17, "HSE06": 1.4, "DD-PBE0": 2.05, "HISS": 2.28, "HSE06, relaxed": 1.44}}, "−1": {"away_Å": 0.4, "over_this_start,_with_that_move_but_no_barrier_eV": {"r²SCAN": 0.74, "HSE06": 1.0, "DD-PBE0": 1.33, "HISS": 1.49, "HSE06, relaxed": 1.04}}}, "search": "22 relaxations at neighbouring places, 16 NEBs and 16 saddles, some of which may be the same", "hops": [{"hop": "the spare oxide ion moves on", "the_spare's_place_moves,_whichever_O_takes_it,_by_Å": 4.61, "saddles_on_the_way": 2, "film's_change": {"furthest_move": "O by 2.99 Å", "move_over_0.5_Å": "7 O, 2 In, 1 Ga and 2 Zn", "bonds_broken": "4 In–O, 1 Ga–O and 2 Zn–O", "bonds_made": "5 In–O and 2 Zn–O"}, "saddle": {"its_unstable_mode_moves_most": "O", "moving_O's_metals": "In at 2.10 Å (6 O), In at 2.11 Å (6 O), In at 2.53 Å (6 O)", "atoms_within_3.5_Å_of_the_moving_O_xyz": "O 0.00 0.00 0.00; In -1.16 -1.28 1.19; In 1.14 -1.58 -0.82; In 0.04 0.66 -2.45; O 0.50 2.28 -1.01; O -0.59 -1.38 -2.25; O 0.43 -2.64 0.95; Ga 1.83 2.17 0.23; O -0.25 -0.36 2.96; O 2.03 -0.30 -2.39; In -1.25 3.07 -0.36; O -2.69 -2.06 -0.10; O 2.69 1.36 1.76", "imaginary_wavenumber_cm⁻¹": 56}, "end": {"it_is": "an oxide ion", "its_anions": [{"atom": "O", "its_metals_(and_how_many_O_each_has)": "Zn at 1.84 Å (4 O), In at 2.00 Å (7 O), In at 2.17 Å (6 O)", "Bader_charge_e": -1.27}]}, "end_over_the_start_eV": {"r²SCAN": -0.1, "HSE06": -0.1, "DD-PBE0": -0.1, "HISS": -0.13, "HSE06, relaxed": -0.09}, "barrier_eV": {"r²SCAN": 1.0, "HSE06": 1.02, "DD-PBE0": 1.03, "HISS": 1.16, "HSE06, relaxed": 1.01}, "barrier's_range_across_methods": {"eV": 0.17, "percent_of_their_mean": 16}, "zero-point_change_eV": -0.03, "rates": {"100 °C": {"prefactor_THz": 48.0, "log10_of_the_rate_per_second": {"r²SCAN": 0.2, "HSE06": -0.1, "DD-PBE0": -0.2, "HISS": -2.1, "HSE06, relaxed": 0.0}, "range_in_decades": 2.3}, "250 °C": {"prefactor_THz": 44.0, "log10_of_the_rate_per_second": {"r²SCAN": 4.0, "HSE06": 3.8, "DD-PBE0": 3.7, "HISS": 2.4, "HSE06, relaxed": 3.9}, "range_in_decades": 1.6}, "400 °C": {"prefactor_THz": 43.0, "log10_of_the_rate_per_second": {"r²SCAN": 6.2, "HSE06": 6.0, "DD-PBE0": 5.9, "HISS": 4.9, "HSE06, relaxed": 6.0}, "range_in_decades": 1.3}}}, {"hop": "the spare oxide ion moves on", "the_spare's_place_moves,_whichever_O_takes_it,_by_Å": 4.66, "saddles_on_the_way": 1, "film's_change": {"furthest_move": "O by 2.03 Å", "move_over_0.5_Å": "8 O and 1 Zn", "bonds_broken": "5 In–O, 1 Ga–O and 2 Zn–O", "bonds_made": "5 In–O, 1 Ga–O and 4 Zn–O"}, "saddle": {"its_unstable_mode_moves_most": "O", "moving_O's_metals": "Ga at 1.84 Å (5 O), In at 2.01 Å (6 O)", "atoms_within_3.5_Å_of_the_moving_O_xyz": "O 0.00 0.00 0.00; Ga 1.26 -1.01 0.89; In -1.86 0.52 0.58; O 0.20 -2.59 0.52; O 1.66 0.67 2.06; In -0.19 -2.25 -1.71; O 2.69 -0.97 -0.35; O -1.06 -0.63 -2.65; O -1.66 2.40 -0.38; O 1.50 1.33 -2.22; In -0.04 2.69 -1.64; Zn -0.01 1.00 3.08; Ga 2.89 0.50 -1.38; Zn 2.02 2.32 1.11; O -3.39 -0.60 -0.36; O -1.66 1.78 2.50", "imaginary_wavenumber_cm⁻¹": 75}, "end": {"it_is": "an oxide ion", "its_anions": [{"atom": "O", "its_metals_(and_how_many_O_each_has)": "Ga at 1.92 Å (5 O), Zn at 1.95 Å (4 O), Zn at 2.07 Å (5 O), Zn at 2.12 Å (4 O)", "Bader_charge_e": -1.3}]}, "end_over_the_start_eV": {"r²SCAN": 0.34, "HSE06": 0.37, "DD-PBE0": 0.38, "HISS": 0.55, "HSE06, relaxed": 0.35}, "barrier_eV": {"r²SCAN": 1.14, "HSE06": 1.13, "DD-PBE0": 1.14, "HISS": 1.23}, "barrier's_range_across_methods": {"eV": 0.1, "percent_of_their_mean": 9}, "zero-point_change_eV": -0.03, "rates": {"100 °C": {"prefactor_THz": 180.0, "log10_of_the_rate_per_second": {"r²SCAN": -1.1, "HSE06": -1.0, "DD-PBE0": -1.1, "HISS": -2.4}, "range_in_decades": 1.3}, "250 °C": {"prefactor_THz": 180.0, "log10_of_the_rate_per_second": {"r²SCAN": 3.3, "HSE06": 3.3, "DD-PBE0": 3.3, "HISS": 2.4}, "range_in_decades": 1.0}, "400 °C": {"prefactor_THz": 180.0, "log10_of_the_rate_per_second": {"r²SCAN": 5.7, "HSE06": 5.8, "DD-PBE0": 5.7, "HISS": 5.0}, "range_in_decades": 0.7}}, "notes": ["At the saddle, relaxing in HSE06 led to another structure, with a move of 0.6 Å, so that has no value."]}], "barriers_of_the_other_hops_that_were_found,_in_r²SCAN_at_the_lower_cutoff_eV": [1.38, 1.63, 1.8], "notes": ["r²SCAN's search also met a minimum 0.32 eV under the start, with the defect 4.7 Å away and 11 of the atoms moved by over 0.5 Å.", "In r²SCAN and HSE06, another charge's lowest form lies under the top of every hop that was found, so it may sooner change its charge. Doing so in place may take more."]}, {"charge": "0", "start": {"it_is": "a peroxide ion", "bonds": ["O–O at 1.492 Å"], "its_anions": [{"atom": "O", "its_metals_(and_how_many_O_each_has)": "In at 2.15 Å (5 O), In at 2.15 Å (4 O), Ga at 2.33 Å (5 O)", "Bader_charge_e": -0.73}, {"atom": "O", "its_metals_(and_how_many_O_each_has)": "Ga at 1.91 Å (5 O), In at 2.51 Å (6 O)", "Bader_charge_e": -0.7}]}, "other_charges'_lowest_forms,_with_electrons_at_the_conduction_edge": {"−1": {"away_Å": 1.2, "over_this_start,_with_that_move_but_no_barrier_eV": {"r²SCAN": -0.43, "HSE06": -0.39, "DD-PBE0": -0.72, "HISS": -0.8, "HSE06, relaxed": -0.4}}, "−2": {"away_Å": 1.5, "over_this_start,_with_that_move_but_no_barrier_eV": {"r²SCAN": -1.17, "HSE06": -1.4, "DD-PBE0": -2.05, "HISS": -2.28, "HSE06, relaxed": -1.44}}}, "search": "36 relaxations at neighbouring places, 11 NEBs and 13 saddles, some of which may be the same", "hops": [{"hop": "the O–O bond passes to another pair of O", "saddles_on_the_way": 1, "film's_change": {"furthest_move": "O by 1.84 Å", "move_over_0.5_Å": "2 O", "bonds_broken": "1 Ga–O", "bonds_made": "2 In–O and 1 Zn–O"}, "saddle": {"its_unstable_mode_moves_most": "O", "bonds": ["O–O at 2.032 Å", "O–O at 1.891 Å"], "its_anions": [{"atom": "O", "its_metals_(and_how_many_O_each_has)": "Ga at 1.90 Å (5 O), In at 2.11 Å (4 O), In at 2.16 Å (5 O)", "Bader_charge_e": -1.1}, {"atom": "O", "its_metals_(and_how_many_O_each_has)": "Zn at 1.99 Å (5 O), Zn at 2.12 Å (5 O), In at 2.16 Å (6 O), In at 2.33 Å (6 O)", "Bader_charge_e": -1.02}, {"atom": "O", "its_metals_(and_how_many_O_each_has)": "Ga at 2.19 Å (5 O), In at 2.32 Å (6 O)", "Bader_charge_e": -0.69}], "moving_O's_metals": "Ga at 2.19 Å (5 O), In at 2.32 Å (6 O)", "atoms_within_3.5_Å_of_the_moving_O_xyz": "O 0.00 0.00 0.00; O -0.24 -0.73 1.73; O -0.03 1.06 -1.73; Ga 1.45 1.51 -0.63; In -1.47 -1.77 0.29; Zn 1.37 0.23 2.38; O 2.54 0.95 0.83; O 0.16 -2.94 -0.18; In 0.92 -2.05 -1.92; In -1.76 0.95 2.25; O 0.16 1.87 2.45; O -2.42 1.89 0.41; O -2.73 -1.28 -1.20; In -1.43 2.62 -1.45; O 0.87 3.23 -0.17; O -3.08 -0.63 1.36", "imaginary_wavenumber_cm⁻¹": 291}, "end": {"it_is": "a peroxide ion", "bonds": ["O–O at 1.511 Å"], "its_anions": [{"atom": "O", "its_metals_(and_how_many_O_each_has)": "Zn at 1.99 Å (5 O), Zn at 2.01 Å (5 O), Zn at 2.28 Å (5 O), In at 2.52 Å (6 O)", "Bader_charge_e": -0.78}, {"atom": "O", "its_metals_(and_how_many_O_each_has)": "In at 2.12 Å (6 O), In at 2.28 Å (6 O)", "Bader_charge_e": -0.67}]}, "end_over_the_start_eV": {"r²SCAN": 0.75, "HSE06": 0.76, "DD-PBE0": 0.76, "HISS": 0.76, "HSE06, relaxed": 0.78}, "barrier_eV": {"r²SCAN": 1.05, "HSE06": 1.48, "DD-PBE0": 1.51, "HISS": 1.8, "HSE06, relaxed": 1.5}, "barrier's_range_across_methods": {"eV": 0.75, "percent_of_their_mean": 51}, "zero-point_change_eV": -0.06, "rates": {"100 °C": {"prefactor_THz": 38.0, "log10_of_the_rate_per_second": {"r²SCAN": -0.6, "HSE06": -6.5, "DD-PBE0": -6.8, "HISS": -10.8, "HSE06, relaxed": -6.7}, "range_in_decades": 10.2}, "250 °C": {"prefactor_THz": 29.0, "log10_of_the_rate_per_second": {"r²SCAN": 3.3, "HSE06": -0.8, "DD-PBE0": -1.1, "HISS": -3.9, "HSE06, relaxed": -1.0}, "range_in_decades": 7.3}, "400 °C": {"prefactor_THz": 26.0, "log10_of_the_rate_per_second": {"r²SCAN": 5.5, "HSE06": 2.3, "DD-PBE0": 2.1, "HISS": -0.1, "HSE06, relaxed": 2.2}, "range_in_decades": 5.6}}}], "barriers_of_the_other_hops_that_were_found,_in_r²SCAN_at_the_lower_cutoff_eV": [1.19, 1.22, 1.27, 1.31, 1.32], "notes": ["In r²SCAN, HSE06, DD-PBE0, HISS and relaxed HSE06, another charge's lowest form lies under the top of every hop that was found, so it may sooner change its charge in a film that has free electrons. Doing so in place may take more."]}], "note_on_the_runs": "A run of rough relaxations has up to four, with the time of all and the steps of the longest.", "run_times": ["rough r²SCAN relaxations of a search, in our DFT code, 15 runs (169 atoms): 277 to 1,949 s each on 4 vCPUs (AMD EPYC, Intel Xeon).", "rough r²SCAN bands, with their saddles and descents, in our DFT code, 27 runs (169 atoms): 289 to 5,269 s each on 4 vCPUs (AMD EPYC, AMD EPYC 9755, Intel Xeon).", "r²SCAN saddle search and single point, in our DFT code, 3 runs (169 atoms): 260 to 567 s each on 8 vCPUs (AMD EPYC 9755, Intel Xeon).", "single points in HSE06, DD-PBE0, HISS, with the search for lower states, in our DFT code, 6 runs (169 atoms): 39 to 57 s each on one H100.", "HSE06 saddle search and single point, in our DFT code, 3 runs (169 atoms): 29 to 65 s each on one H100.", "r²SCAN relaxation and single point, in our DFT code, 3 runs (169 atoms): 202 to 225 s each on 8 vCPUs (AMD EPYC 9755).", "HSE06 relaxation and single point, in our DFT code, 3 runs (169 atoms): 23 to 33 s each on one H100.", "the whole cell's rough r²SCAN force constants, by finite differences, in our DFT code, 5 runs (169 atoms): 186 to 251 s each on one H100."]}